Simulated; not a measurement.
{"formula": "MgSe2O7", "space_group": "P-1", "property": "lattice thermal conductivity", "of": {"temperature_K": 300}, "method": {"name": "the phonons' Boltzmann equation with three-phonon, four-phonon and isotope scattering, and wave-like tunnelling between branches, on forces from r²SCAN", "program": "The DFT code, and phono3py 4.13, with our own scripts for the force constants, the four-phonon rates and the isotopes' scattering", "known_error": "In our test of r²SCAN near 300 K on 44 crystals that are bonded in three dimensions, it lay typically 13% above single crystals' measured values and 50% above polycrystals', and one in ten was off by a factor of 2. Our first tests had four-phonon rates from the quartic constants alone. With this record's method, on r²SCAN's or r²SCAN+rVV10's forces from the DFT code, 68 crystals' conductivities near 300 K lay a median of 12% above their measured values, and missed them by a factor of 1.3 on average. Most of those have no molecular ion."}, "notes": ["The crystal is taken as perfectly ordered, and any mixing of its elements on one kind of site, as in a solid solution, would usually lower the conductivity, and greatly if their masses differ widely.", "The conductivity is a mean over directions, for the perfect lattice as it is at 0 K, whether or not that survives to this temperature.", "The force constants were fitted to the forces in 142 randomly displaced supercells, with Born charges found by perturbation theory with r²SCAN.", "The strongest bonds set the cubic forces' share, which says little of a loosely held atom.", "The carriers' medians are weighted by the heat that each mode carries, and that of the free path needn't be the product of the other two. These medians follow whichever modes still carry the heat, so more scattering can raise them.", "The carriers' speed along a direction is only its part that way, and the figures that name no direction are of the mean.", "Branches are counted from the lowest at each wavevector.", "The phonons' mesh has 315 wavevectors, and a listed mode's share of the heat is that of all its equivalent wavevectors together. The modes nearest Γ also stand for the longer waves that the mesh misses, so their shares, and those of the lowest frequencies, depend on the mesh.", "Tunnelling between branches is in the conductivity, and is left out of the shares of the heat and of the medians.", "An element's sites are numbered in the order in which the structure lists them.", "Wavevectors q are in the reciprocal axes of the conventional cell.", "The remaining notes are on the crystal's structure and ground state.", "The gap in r²SCAN is typically 20 to 30% too narrow, by our tests."], "structure": {"cell": {"a": 5.083, "b": 7.371, "c": 8.407, "alpha": 92.03, "beta": 93.56, "gamma": 106.75}, "sites": [["Mg", "1a", 0, 0, 0], ["Mg", "1h", 0.5, 0.5, 0.5], ["Se", "2i", 0.0346, 0.6481, 0.2687], ["Se", "2i", 0.3753, 0.7555, 0.8112], ["O", "2i", 0.1179, 0.8316, 0.1636], ["O", "2i", 0.1318, 0.3302, 0.5775], ["O", "2i", 0.1567, 0.876, 0.8171], ["O", "2i", 0.2, 0.5211, 0.8691], ["O", "2i", 0.2925, 0.5649, 0.3031], ["O", "2i", 0.3801, 0.193, 0.0484], ["O", "2i", 0.4604, 0.7313, 0.6313]], "relaxed_in": "r²SCAN", "starting_structure": "a guess, made by putting other elements into another crystal's structure, and relaxing or resizing it with learned potentials"}, "values": {"conductivity_W_per_m_K": 2.2, "conductivity_by_axis_W_per_m_K": {"a": 2.9, "b": 2.5, "c": 1.7}, "principal_conductivities_W_per_m_K": [1.5, 1.9, 3.2], "isotopically_pure_conductivity_W_per_m_K": 2.2, "conductivity_in_100_nm_grains_W_per_m_K": 1.8, "conductivity_by_axis_within_one_100_nm_grain_W_per_m_K": {"a": 2.4, "b": 1.9, "c": 1.4}, "frequency_below_which_heat_is_carried_in_100_nm_grains_cm-1": {"50%": 59, "90%": 260}, "percent_of_heat_by_the_lowest_three_branches_in_100_nm_grains": 56, "lattice_thermal_diffusivity_mm2_per_s": 1.1, "isochoric_heat_capacity_MJ_per_m3_K": 1.97, "heat_carriers": {"median_free_path_nm": 13, "median_speed_km_per_s": 2.2, "median_lifetime_ps": 6.2, "percent_of_heat_capacity_that_carries_half_the_heat": 1.4}, "heat_carriers_along_the_best_direction": {"median_speed_km_per_s": 1.9, "median_lifetime_ps": 7.1, "percent_of_heat_capacity_that_carries_half_the_heat": 0.62}, "heat_carriers_along_the_worst_direction": {"median_speed_km_per_s": 1.1, "median_lifetime_ps": 5.4, "percent_of_heat_capacity_that_carries_half_the_heat": 1.1}, "frequency_below_which_heat_is_carried_cm-1": {"50%": 49, "90%": 228}, "percent_of_heat_by_frequency_cm-1": {"0 to 50": 51, "50 to 100": 28, "100 to 150": 7, "150 to 200": 2, "200 to 250": 3, "250 to 300": 2, "300 to 350": 2, "over 350": 4}, "percent_of_heat_by_branch": {"1": 18, "2": 23, "3": 23, "4": 5, "5": 4, "6": 3, "7 to 60": 25}, "modes_that_carry_the_most_heat": [{"branch": 3, "at": "q = (0, 1/7, 0)", "equivalent_wavevectors": 2, "frequency_cm-1": 28, "speed_km_per_s": 4.3, "lifetime_ps": 28, "percent_of_heat": 3.8}, {"branch": 3, "at": "q = (1/9, 0, 0)", "equivalent_wavevectors": 2, "frequency_cm-1": 34, "speed_km_per_s": 4.7, "lifetime_ps": 19, "percent_of_heat": 3.6}, {"branch": 3, "at": "q = (1/9, −1/7, 0)", "equivalent_wavevectors": 2, "frequency_cm-1": 44, "speed_km_per_s": 4.6, "lifetime_ps": 17, "percent_of_heat": 3.0}, {"branch": 2, "at": "q = (0, 0, 1/5)", "equivalent_wavevectors": 2, "frequency_cm-1": 26, "speed_km_per_s": 3.1, "lifetime_ps": 19, "percent_of_heat": 1.8}, {"branch": 1, "at": "q = (1/9, −1/7, 0)", "equivalent_wavevectors": 2, "frequency_cm-1": 22, "speed_km_per_s": 2.7, "lifetime_ps": 28, "percent_of_heat": 1.7}, {"branch": 3, "at": "q = (0, 0, 1/5)", "equivalent_wavevectors": 2, "frequency_cm-1": 29, "speed_km_per_s": 3.6, "lifetime_ps": 12, "percent_of_heat": 1.5}, {"branch": 2, "at": "q = (1/9, −1/7, 0)", "equivalent_wavevectors": 2, "frequency_cm-1": 28, "speed_km_per_s": 3.2, "lifetime_ps": 17, "percent_of_heat": 1.4}, {"branch": 2, "at": "q = (0, 1/7, 0)", "equivalent_wavevectors": 2, "frequency_cm-1": 18, "speed_km_per_s": 3.0, "lifetime_ps": 18, "percent_of_heat": 1.2}], "heat_capacity_weighted_anharmonic_linewidth_percent_of_frequency": 2.4, "cubic_forces_at_classical_thermal_displacements_percent_of_harmonic": 15, "four_phonon_percent_of_heat_carrying_phonons_scattering": 10, "tunnelling_percent_of_conductivity": 14}, "ground_state": {"method": "r²SCAN", "program": "dft", "energy_above_hull_meV_per_atom": 17, "magnetic_order": "none"}, "notes_on_the_results": {"notes": ["The isotopes' scattering is by Tamura's formula, with each atom's density of modes from our own sum over 16,666 wavevectors, in place of phono3py's widths.", "The four-phonon rates are our own sum of the golden rule. Beside the quartic constants, their amplitude has the cubic ones in second order, which cancel much of the quartic term where stiff bonds swing.", "Resonances, which the three-phonon rates already count, are subtracted from the four-phonon ones, and a rate that then falls below zero is set to zero.", "The direction of the lowest principal value lies 24° from c.", "The conductivity would be 10% higher without four-phonon scattering, and 1% lower in the relaxation-time approximation.", "Our own correction for the longest sound waves, which phono3py's mesh samples poorly, gives 12% of the conductivity.", "The grains' walls are taken to scatter every phonon. The conductivity in grains includes 0.32 W/(m K) of tunnelling, which was calculated again with the walls' scattering added to the modes' widths. The values by axis within one grain include tunnelling.", "Tunnelling isn't calculated again for the mean values without four-phonon scattering and with one isotope of each element, but is held at 0.32 W/(m K).", "By the fitted force constants, the lowest optical mode at Γ is 52 cm⁻¹, with 54% of its kinetic energy on Se (33% on Se2 and 21% on Se1) and 46% on O (12% on O3 and 11% on O1); and the lowest mode of the waves that double the cell, at q = (0, 1/2, 1/2), is 27 cm⁻¹, with 44% of its kinetic energy on O, 43% on Se (26% on Se2 and 18% on Se1) and 12% on Mg. Under 40 cm⁻¹ the fit can be off by tens of cm⁻¹, and can hide a weak instability. A mode can be low because its atoms are heavy, so these shares needn't show which atom is held most loosely.", "A separate calculation of its harmonic spectrum, by frozen waves, found no imaginary mode at its own wavevectors."]}, "run_times": {"this_property": ["Drawing of randomly displaced supercells: 6 s on 4 vCPUs (AMD EPYC).", "r²SCAN single point, 134 runs: from 6 s (80 atoms, 3 k-points) to 30 s (100 atoms, 6 k-points) on 16 vCPUs, summing to 29 min.", "r²SCAN single point, 12 runs (60 atoms, 4 k-points): 18 to 46 s each on 4 vCPUs (Intel Xeon), summing to 6.7 min.", "r²SCAN DFPT permittivity and Born charges with their ground state (20 atoms, 36 k-points, further k-points of its own for the field's response): 28 s on 16 vCPUs (Intel Xeon).", "phono3py and our own script, phonon Boltzmann transport with three-phonon scattering and randomly sampled four-phonon processes, after a fit of force constants to given forces (20 atoms, 315 three-phonon q-points): 25 min on 16 vCPUs (AMD EPYC).", "Together these used 15 vCPU-hours."]}}